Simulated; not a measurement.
{"formula": "BaLaGe2", "space_group": "Cmcm", "property": "Bader charges", "method": {"name": "r²SCAN, with Bader's analysis of the density", "program": "our DFT code", "known_error": "In our tests on over 100 crystals, our DFT code's and VASP's mean charges of an element differed by 0.01 e in the median, and by about 0.3 e at most, in perchlorates, where our DFT code's match a calculation with all the electrons."}, "notes": ["A Bader charge is not an oxidation state: in a salt it's usually smaller, and in an alloy it also counts how the atoms share the space.", "Our own script averages the atoms' charges, and gives any maximum of the density on a bond between two like atoms of a non-metal or metalloid to those atoms.", "Electrons between the atoms, as in an electride, count as an atom's unless the density has a maximum there."], "caution": "The crystal's structure or ground state is in some doubt; see the notes after the results.", "structure": {"cell": {"a": 4.7, "b": 15.158, "c": 6.866}, "sites": [["Ba", "4c", 0, 0.223, 0.25], ["La", "4c", 0, 0.9547, 0.25], ["Ge", "8f", 0, 0.4194, 0.5612]], "relaxed_in": "r²SCAN", "starting_structure": "a guess, made by putting other elements into another crystal's structure, and relaxing or resizing it with learned potentials"}, "values": {"mean_charges_e": {"Ba": 1.06, "La": 1.14, "Ge": -1.1}, "mean_basin_volumes_Å3": {"Ba": 32.7, "La": 29.1, "Ge": 30.3}}, "ground_state": {"method": "r²SCAN", "program": "our DFT code", "energy_above_hull_meV_per_atom": 1, "magnetic_order": "antiferromagnetic"}, "notes_on_the_results": {"notes": ["The remaining notes are on the crystal's structure and ground state.", "Only some starts reach its moments, and DFT often gives such a metal moments that the real one lacks, so this one's may not be real."]}, "run_times": {"this_property": ["Our DFT code, r²SCAN single point with Bader charges (16 atoms, 192 k-points, spin-polarised): 1.9 min on 16 vCPUs (AMD EPYC)."]}}